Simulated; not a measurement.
{"material": "R-3m CaCN₂(01-12) on R3m GeTe(11-20)", "family": "junctions of semiconductors and insulators", "design": {"substrate": "GeTe", "film": "CaCN2", "fit": 1}, "method": "One abrupt interface between two stoichiometric slabs in vacuum, at 0 K, with the film strained to the substrate. Indices are on the axes of each space group's standard setting. Each crystal was relaxed beforehand in r²SCAN+rVV10 in VASP. The learned potential PET-MAD ranked its faces and endings, and with D3 chose the arrangement, and but for magnetic metals and some other magnets set the film's thinning and inner displacements and each slab's far face, which DFT holds as they are. r²SCAN+rVV10 in our DFT code (PAW, 480 eV, dipole correction) relaxed up to 6 Å on each side of the interface, and the same atoms of each slab alone, for up to three pairs of endings. The values are those of the pair with the highest work of separation less the cost of its two cuts, which is the potential's less what the bare slabs gain in DFT. Band edges are those of the unstrained bulk crystals in HSE06, plus any spin–orbit shift, lined up by the atoms' potentials in each slab's middle, and followed to the interface along any field there. The spin–orbit shifts of GeTe are HSE06's own, on that build. They're how far the whole zone's edges move, against the mean potential, when the coupling is turned on.", "check_against_measurements": {"summary": "The valence offsets were compared with published measurements on 103 pairs, whatever face was measured, and the conduction offsets on 40, many of them derived from measured gaps. They were 0.91 and 0.93 eV off (root mean square). Half of the valence offsets were within 0.38 eV, but 19 missed by over 1 eV, and the worst by 3.9 eV. Sorted afterwards, those with a face that is said to be made neutral by a partly filled plane, or with a warning of a field, did no better than predicting no change, and those with a gap of over 6 eV were about 1.2 eV off. The work and the dipole are unchecked. About a fifth of the library was added after this comparison: most of its magnets, ordered alloys and semimetals, every crystal of over 24 atoms, and those with Pr, Nd or a noble gas.", "properties": {"valence offset": {"bar": "missed, with a mean error in a change of 0.92 eV, against a bar of 0.35 and 1.76 for predicting no change", "least_change_taken_as_resolved": "0.95 eV"}, "conduction offset": {"bar": "missed, with a mean error in a change of 0.70 eV, against a bar of 0.35 and 1.42 for predicting no change", "least_change_taken_as_resolved": "0.95 eV"}}}, "known_limit": "Our DFT code often warns that a k-mesh, which is shifted off Γ, lacks the crystal's symmetry. For 107 bulk crystals with that warning, the HSE06 gaps were within 0.1 eV of VASP's. Its effect on the slabs is untested.", "warnings": ["Nothing tests how far the two crystals would react in time, or whether this interface could be grown. Other faces, endings or oxygen contents can give very different values."], "caution": "Some of these results are doubtful; see the notes after them.", "substrate": {"formula": "GeTe", "space_group": "R3m", "lattice_lengths_A": [4.177, 4.177, 10.751], "face": "(11-20)", "cells_in_the_ending": 1, "outer_planes_before_relaxing": "GeTe, GeTe at 2.1 Å", "on_the_relaxed_bare_face": "each element's outermost atom lies at a depth of 0.0 Å for Te and 0.2 Å for Ge", "hse06_gap_eV": 0.6, "r2scan_rvv10_gap_without_spin_orbit_coupling_eV": 0.55, "spin_orbit_coupling_included": true, "bare_ionisation_energy_eV": 4.65, "bare_electron_affinity_eV": 4.05}, "film": {"formula": "CaCN2", "space_group": "R-3m", "lattice_lengths_A": [3.667, 3.667, 14.834], "face": "(01-12)", "cells_in_the_ending": 1, "outer_planes_before_relaxing": "N, CaC at 0.5 Å, N at 1.0 Å, N at 2.9 Å", "on_the_relaxed_bare_face": "each element's outermost atom lies at a depth of 0.0 Å for N, 0.4 Å for C and 0.4 Å for Ca", "note": "The lattice lengths are the unstrained crystal's, and the bare levels the strained film's.", "hse06_gap_eV": 4.85, "r2scan_rvv10_gap_without_spin_orbit_coupling_eV": 3.92, "spin_orbit_coupling_included": false, "bare_ionisation_energy_eV": 5.45, "bare_electron_affinity_eV": 0.59}, "fit": "4 cells of CaCN₂(01-12) on 3 of GeTe(11-20), with [2-1-10] along [1-100], in 77.8 Å² and 178 atoms; the film is strained by −0.1% and −1.4% in the plane and +1.0% along its normal", "values": {"valence_offset_eV": -1.65, "conduction_offset_eV": 2.6, "work_of_separation_J_per_m2": 0.38, "shortest_distance_across_A": 2.14, "interface_dipole_eV": -0.85, "alignment": "straddling (type I), with the lower conduction edge in GeTe and the higher valence edge in GeTe"}, "standard_errors": {}, "definitions": {"valence_offset_eV": "The film's valence edge less the substrate's.", "conduction_offset_eV": "The film's conduction edge less the substrate's.", "work_of_separation_J_per_m2": "The energy to part the interface into two relaxed slabs, with the film still strained.", "shortest_distance_across_A": "The shortest distance between an atom of the substrate and one of the film.", "interface_dipole_eV": "How far joining raises the film's levels against the substrate's, from where a common vacuum level puts them."}, "search": ["the learned potential PET-MAD, with D3's dispersion, relaxed 32 placings, and has a work of separation of 0.43 J/m² for this one", "GeTe ends, before relaxing and in one cell of its face, in GeTe, GeTe at 2.1 Å", "CaCN₂ ends, before relaxing and in one cell of its face, in N, CaC at 0.5 Å, N at 1.0 Å, N at 2.9 Å"], "other_endings": [], "bonding": "shortest distance across 2.14 Å (N–Ge, the film's atom first); contacts within 1.17 times their covalent radii and 0.7 Å of both atoms' shortest: N–Ge 1.3 per nm² at 2.14 Å, Ca–Te 2.6 per nm² at 3.28–3.33 Å", "structure": {"cell_A": [[-4.039, 6.002, 0.0], [-8.92, -6.002, 0.0], [0.0, 0.0, 56.0]], "symbols": "Ge Te Ge Te Ge Te Ge Te Ge Te Ge Te Ge Te Ge Te Ge Te Ge Te Ge Te Ge Te Ge Te Ge Te Ge Te Ge Te Ge Te Ge Te Ge Te Ge Te Ge Te Ge Te Ge Te Ge Te Ge Te Ge Te Ge Te Ge Te Ge Te Ge Te Ge Te Ge Te Ge Te N Ca C N N Ca C N N Ca C N N Ca C N N Ca C N N Ca C N N Ca C N N Ca C N N Ca C N N Ca C N N Ca C N N Ca C N N Ca C N N Ca C N N Ca C N N Ca C N N Ca C N N Ca C N N Ca C N N Ca C N N Ca C N N Ca C N N Ca C N N Ca C N N Ca C N N Ca C N N Ca C N N Ca C N", "substrate_atoms": 66, "positions_from_the_learned_potential_A": [[-0.3, 0.07, 7.25], [-4.53, 2.76, 6.98], [-6.56, 2.94, 8.86], [-2.52, -0.22, 9.05], [-0.09, 0.08, 11.32], [-4.5, 2.79, 11.25], [-6.36, 2.99, 13.31], [-2.47, -0.21, 13.31], [-4.06, 5.99, 15.4], [-4.49, 2.79, 15.4], [-6.36, 2.99, 17.49], [-2.47, -0.21, 17.49], [-4.06, 5.99, 19.57], [-4.49, 2.79, 19.57], [-6.36, 2.99, 21.66], [-2.47, -0.21, 21.66], [-0.07, 0.04, 23.7], [-4.46, 2.81, 23.67], [-6.51, 2.93, 25.96], [-2.49, -0.21, 25.96], [-0.25, 0.1, 27.73], [-4.54, 2.84, 27.85], [-8.94, 0.07, 7.25], [-9.13, -3.24, 6.98], [-2.24, 2.94, 8.86], [-11.16, -0.22, 9.05], [-8.73, 0.08, 11.32], [-9.1, -3.21, 11.25], [-2.04, 2.99, 13.31], [-11.11, -0.21, 13.31], [-8.66, -0.01, 15.4], [-9.09, -3.21, 15.4], [-2.04, 2.99, 17.49], [-11.11, -0.21, 17.49], [-8.66, -0.01, 19.57], [-9.09, -3.21, 19.57], [-2.04, 2.99, 21.66], [-11.11, -0.21, 21.66], [-8.74, 0.05, 23.69], [-9.09, -3.21, 23.73], [-2.27, 3.0, 25.99], [-11.21, -0.2, 25.81], [-8.79, 0.01, 28.07], [-9.2, -3.2, 27.93], [-4.62, 0.07, 7.25], [-8.85, 2.76, 6.98], [-6.84, -3.07, 8.86], [-6.84, -0.22, 9.05], [-4.41, 0.08, 11.32], [-4.78, -3.21, 11.25], [-6.64, -3.01, 13.31], [-6.79, -0.21, 13.31], [-4.34, -0.01, 15.4], [-8.81, 2.79, 15.4], [-6.64, -3.01, 17.49], [-6.79, -0.21, 17.49], [-4.34, -0.01, 19.57], [-4.77, -3.21, 19.57], [-6.64, -3.01, 21.66], [-6.79, -0.21, 21.66], [-4.41, 0.08, 23.64], [-4.79, -3.21, 23.74], [-6.72, -3.09, 26.06], [-6.72, -0.23, 26.11], [-4.5, 0.16, 27.82], [-8.66, 2.77, 27.87], [-8.2, -0.22, 49.02], [-8.41, -2.54, 48.55], [-7.24, 0.42, 48.63], [-10.74, -1.93, 48.22], [-8.23, -2.43, 46.16], [-10.54, -1.8, 45.72], [-7.3, -1.8, 45.67], [-8.39, 1.83, 45.18], [-10.26, -1.58, 43.27], [-6.07, -1.01, 42.75], [-9.31, -1.01, 42.75], [-8.35, -0.44, 42.23], [-5.83, -0.78, 40.32], [-8.11, -0.21, 39.8], [-9.33, -3.21, 39.8], [-10.4, 0.36, 39.28], [-7.88, 0.03, 37.37], [-8.14, -2.41, 36.85], [-6.92, 0.6, 36.85], [-10.42, -1.84, 36.33], [-7.86, -2.25, 34.4], [-10.15, -1.62, 33.93], [-6.94, -1.62, 33.89], [-8.01, 1.98, 33.39], [-9.83, -1.36, 31.35], [-5.79, -0.89, 30.97], [-8.98, -0.78, 30.72], [-8.11, -0.17, 30.06], [-3.74, 2.78, 49.02], [-3.95, 0.46, 48.55], [-2.78, 3.42, 48.63], [-6.28, 1.07, 48.22], [-3.77, 0.58, 46.16], [-6.08, 1.2, 45.72], [-2.84, 1.2, 45.67], [-3.93, 4.83, 45.18], [-5.8, 1.42, 43.27], [-1.61, 1.99, 42.75], [-4.85, 1.99, 42.75], [-3.89, 2.56, 42.23], [-10.29, -3.78, 40.32], [-3.65, 2.79, 39.8], [-4.87, -0.21, 39.8], [-5.94, 3.36, 39.28], [-3.42, 3.03, 37.37], [-3.68, 0.59, 36.85], [-2.46, 3.6, 36.85], [-5.96, 1.16, 36.33], [-3.4, 0.76, 34.38], [-5.71, 1.37, 33.9], [-2.46, 1.4, 33.91], [-3.53, 4.99, 33.47], [-5.57, 1.45, 31.39], [-10.23, -3.87, 31.02], [-4.55, 2.12, 31.17], [-3.56, 2.77, 30.95], [-6.18, -3.22, 49.02], [-10.43, 0.46, 48.55], [-5.23, -2.58, 48.63], [-8.72, -4.93, 48.22], [-10.25, 0.58, 46.16], [-8.53, -4.8, 45.72], [-9.32, 1.2, 45.67], [-6.37, -1.17, 45.18], [-8.24, -4.58, 43.27], [-8.09, 1.99, 42.75], [-7.29, -4.01, 42.75], [-6.33, -3.44, 42.23], [-7.85, 2.22, 40.32], [-6.09, -3.21, 39.8], [-11.35, -0.21, 39.8], [-8.38, -2.64, 39.28], [-5.86, -2.97, 37.37], [-10.16, 0.59, 36.85], [-4.9, -2.4, 36.85], [-8.4, -4.84, 36.33], [-9.87, 0.76, 34.4], [-8.16, -4.64, 33.93], [-8.94, 1.37, 33.9], [-6.02, -0.98, 33.38], [-8.0, -4.58, 31.45], [-7.81, 2.19, 31.0], [-7.02, -3.89, 31.15], [-6.06, -3.21, 30.89], [-1.72, -0.22, 49.02], [-5.97, 3.46, 48.55], [-0.77, 0.42, 48.63], [-4.26, -1.93, 48.22], [-5.79, 3.58, 46.16], [-4.07, -1.8, 45.72], [-4.86, 4.2, 45.67], [-1.91, 1.83, 45.18], [-3.78, -1.58, 43.27], [-3.63, 4.99, 42.75], [-2.83, -1.01, 42.75], [-1.87, -0.44, 42.23], [-12.31, -0.78, 40.32], [-1.63, -0.21, 39.8], [-6.89, 2.79, 39.8], [-3.92, 0.36, 39.28], [-1.4, 0.03, 37.37], [-5.7, 3.6, 36.85], [-0.44, 0.6, 36.85], [-3.94, -1.84, 36.33], [-5.43, 3.75, 34.39], [-3.7, -1.62, 33.88], [-4.48, 4.37, 33.93], [-1.52, 2.03, 33.44], [-3.5, -1.47, 31.38], [-12.35, -0.89, 31.09], [-2.54, -0.82, 30.96], [-1.59, -0.17, 30.57]], "relaxed_positions_A": [[-0.3, 0.07, 7.25], [-4.53, 2.76, 6.98], [-6.56, 2.94, 8.86], [-2.52, -0.22, 9.05], [-0.09, 0.08, 11.32], [-4.5, 2.79, 11.25], [-6.36, 2.99, 13.31], [-2.47, -0.21, 13.31], [-4.06, 5.99, 15.4], [-4.49, 2.79, 15.4], [-6.36, 2.99, 17.49], [-2.47, -0.21, 17.49], [-4.06, 5.99, 19.57], [-4.49, 2.79, 19.57], [-6.36, 2.99, 21.66], [-2.47, -0.21, 21.66], [-0.08, 0.06, 23.66], [-4.48, 2.79, 23.68], [-6.53, 2.95, 25.94], [-2.53, -0.19, 25.9], [-0.28, 0.11, 27.65], [-4.58, 2.83, 27.82], [-8.94, 0.07, 7.25], [-9.13, -3.24, 6.98], [-2.24, 2.94, 8.86], [-11.16, -0.22, 9.05], [-8.73, 0.08, 11.32], [-9.1, -3.21, 11.25], [-2.04, 2.99, 13.31], [-11.11, -0.21, 13.31], [-8.66, -0.01, 15.4], [-9.09, -3.21, 15.4], [-2.04, 2.99, 17.49], [-11.11, -0.21, 17.49], [-8.66, -0.01, 19.57], [-9.09, -3.21, 19.57], [-2.04, 2.99, 21.66], [-11.11, -0.21, 21.66], [-8.72, 0.04, 23.68], [-9.12, -3.19, 23.74], [-2.29, 3.0, 25.95], [-11.24, -0.19, 25.78], [-8.85, 0.02, 28.05], [-9.22, -3.22, 27.87], [-4.62, 0.07, 7.25], [-8.85, 2.76, 6.98], [-6.84, -3.07, 8.86], [-6.84, -0.22, 9.05], [-4.41, 0.08, 11.32], [-4.78, -3.21, 11.25], [-6.64, -3.01, 13.31], [-6.79, -0.21, 13.31], [-4.34, -0.01, 15.4], [-8.81, 2.79, 15.4], [-6.64, -3.01, 17.49], [-6.79, -0.21, 17.49], [-4.34, -0.01, 19.57], [-4.77, -3.21, 19.57], [-6.64, -3.01, 21.66], [-6.79, -0.21, 21.66], [-4.41, 0.08, 23.62], [-4.79, -3.23, 23.74], [-6.71, -3.09, 25.99], [-6.78, -0.23, 26.08], [-4.55, 0.17, 27.75], [-8.71, 2.77, 27.84], [-8.19, -0.21, 48.94], [-8.4, -2.53, 48.47], [-7.24, 0.43, 48.55], [-10.73, -1.92, 48.13], [-8.23, -2.41, 46.07], [-10.54, -1.79, 45.63], [-7.29, -1.79, 45.59], [-8.38, 1.84, 45.1], [-10.25, -1.57, 43.18], [-6.06, -1.0, 42.66], [-9.3, -1.0, 42.66], [-8.34, -0.43, 42.14], [-5.82, -0.77, 40.24], [-8.1, -0.2, 39.72], [-9.32, -3.2, 39.72], [-10.39, 0.37, 39.2], [-7.87, 0.04, 37.29], [-8.13, -2.4, 36.77], [-6.91, 0.61, 36.77], [-10.41, -1.83, 36.25], [-7.84, -2.24, 34.33], [-10.14, -1.61, 33.85], [-6.93, -1.6, 33.83], [-7.98, 1.99, 33.37], [-9.84, -1.39, 31.32], [-5.8, -0.88, 30.89], [-8.99, -0.79, 30.7], [-8.11, -0.17, 30.05], [-3.73, 2.79, 48.94], [-3.94, 0.47, 48.47], [-2.78, 3.43, 48.55], [-6.27, 1.08, 48.13], [-3.77, 0.59, 46.07], [-6.08, 1.21, 45.63], [-2.83, 1.21, 45.59], [-3.92, 4.84, 45.1], [-5.79, 1.43, 43.18], [-1.6, 2.0, 42.66], [-4.84, 2.0, 42.66], [-3.88, 2.57, 42.14], [-10.28, -3.77, 40.24], [-3.64, 2.8, 39.72], [-4.86, -0.2, 39.72], [-5.93, 3.37, 39.2], [-3.41, 3.04, 37.29], [-3.67, 0.6, 36.77], [-2.45, 3.61, 36.77], [-5.95, 1.17, 36.25], [-3.38, 0.76, 34.32], [-5.69, 1.39, 33.82], [-2.44, 1.4, 33.87], [-3.52, 5.01, 33.41], [-5.59, 1.46, 31.34], [-10.24, -3.89, 30.97], [-4.56, 2.11, 31.16], [-3.55, 2.76, 30.99], [-6.17, -3.21, 48.94], [-10.42, 0.47, 48.47], [-5.22, -2.57, 48.55], [-8.71, -4.92, 48.13], [-10.24, 0.59, 46.07], [-8.52, -4.79, 45.63], [-9.31, 1.21, 45.59], [-6.36, -1.16, 45.1], [-8.23, -4.57, 43.18], [-8.08, 2.0, 42.66], [-7.28, -4.0, 42.66], [-6.32, -3.43, 42.14], [-7.84, 2.23, 40.24], [-6.08, -3.2, 39.72], [-11.34, -0.2, 39.72], [-8.37, -2.63, 39.2], [-5.85, -2.96, 37.29], [-10.15, 0.6, 36.77], [-4.89, -2.39, 36.77], [-8.39, -4.83, 36.25], [-9.86, 0.76, 34.35], [-8.13, -4.62, 33.85], [-8.92, 1.38, 33.86], [-6.01, -0.95, 33.33], [-8.01, -4.6, 31.4], [-7.84, 2.18, 30.96], [-7.03, -3.89, 31.16], [-6.06, -3.19, 30.94], [-1.71, -0.21, 48.94], [-5.96, 3.47, 48.47], [-0.76, 0.43, 48.55], [-4.25, -1.92, 48.13], [-5.78, 3.59, 46.07], [-4.06, -1.79, 45.63], [-4.85, 4.21, 45.59], [-1.9, 1.84, 45.1], [-3.77, -1.57, 43.18], [-3.62, 5.0, 42.66], [-2.82, -1.0, 42.66], [-1.86, -0.43, 42.14], [-12.3, -0.77, 40.24], [-1.62, -0.2, 39.72], [-6.88, 2.8, 39.72], [-3.91, 0.37, 39.2], [-1.39, 0.04, 37.29], [-5.69, 3.61, 36.77], [-0.43, 0.61, 36.77], [-3.93, -1.83, 36.25], [-5.43, 3.77, 34.33], [-3.7, -1.61, 33.82], [-4.47, 4.39, 33.87], [-1.49, 2.03, 33.41], [-3.53, -1.49, 31.35], [-12.35, -0.91, 31.0], [-2.56, -0.84, 30.96], [-1.59, -0.19, 30.59]], "largest_force_eV_per_A": 0.054}, "notes_on_the_results": {"warnings": ["The comparison with measurements had no search of the whole zone, and took every spin–orbit shift from r²SCAN, so it doesn't test how the edges of GeTe are found here."]}, "run_times": ["structure search with the learned potential PET-MAD and D3 (178 atoms): 933 s on 16 vCPUs (AMD EPYC).", "r²SCAN+rVV10 potentials and edges of a bulk crystal in our DFT code, 2 runs (2 to 4 atoms): 5 to 11 s each on 16 vCPUs (AMD EPYC).", "HSE06 band edges of a bulk crystal in our DFT code, 2 runs (2 to 4 atoms): 8 to 11 s each on 16 vCPUs (AMD EPYC, Intel Xeon).", "r²SCAN+rVV10 relaxation of a slab in our DFT code, 3 runs (66 to 178 atoms): 50 to 844 s each on 16 vCPUs (Intel Xeon).", "r²SCAN+rVV10 single point of a slab in our DFT code, 3 runs (66 to 178 atoms): 25 to 857 s each on 16 vCPUs (AMD EPYC, Intel Xeon).", "HSE06 band edges of GeTe, at listed points and over the zone, in our DFT code (2 atoms): 11 s on 16 vCPUs (AMD EPYC).", "HSE06 band edges of GeTe over the zone, without and with spin–orbit coupling, each started from r²SCAN, in our DFT code (2 atoms): 110 s on 16 vCPUs (Intel Xeon).", "HSE06 band edges of CaCN₂, at listed points and over the zone, in our DFT code (4 atoms): 11 s on 16 vCPUs (Intel Xeon)."]}